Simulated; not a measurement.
{"series": "Adsorption of Mo(CO)6 on fluorinated crystalline oxides", "what_changes": "the oxide", "about": "These values are gathered from the members' own records, and the series may have further members that aren't given here. A pair of members is compared in the methods that have both. The methods disagree on it if two put it in opposite orders, each by more than any stated margin, and it's otherwise too close to tell if one is within that margin. Signs are counted likewise. A percentage is null where the mean size is within the margin. Agreement between methods doesn't show that they're right.", "quantities": [{"quantity": "adsorption energy, in eV", "methods_and_checks": ["Plane-wave PAW DFT, with one adsorbate in a periodic slab's cell. A learned potential proposed the poses, r²SCAN+rVV10 relaxed the best, and the other functionals took its lowest structure, which they relaxed again on metals and left as it was elsewhere, so another form may be lower in them. Each value is for the lowest structure found in which the adsorbate stays whole, counted from the clean slab and the free adsorbate, and is negative for binding. A member that reacted in every start, or in effect in its lowest structure, is missing. Reactions weren't searched for and no barrier was calculated, so a member with no remark on a lower product may be only metastable too. Members can also differ in their cell, as each one's coverage shows, and unlike surfaces in their slab's thickness and in how fully they're ended."], "members": [{"member": "α-cristobalite SiO₂(101) with 4.9 F per nm²", "note": "0.6 per nm²; no bond to the surface; its class is unchecked against measurements", "r²SCAN+rVV10": -0.53, "rev-vdW-DF2": -0.39, "RPBE-D3": -0.44, "HSE06-D3": -0.55, "ωB97M-V": -0.53}, {"member": "fluorinated anatase TiO₂(101), with 5.2 terminal F and 5.2 bridging F per nm²", "note": "0.9 per nm²; no bond to the surface; its class is unchecked against measurements; its own record has a doubt", "r²SCAN+rVV10": -0.51, "rev-vdW-DF2": -0.36, "RPBE-D3": -0.44, "HSE06-D3": -0.6}, {"member": "fluorinated wurtzite ZnO(10-10), with 11.9 F per nm²", "note": "0.7 per nm²; no bond to the surface; counted from a metastable form of the clean slab; its class is unchecked against measurements", "r²SCAN+rVV10": -0.75, "rev-vdW-DF2": -0.44, "RPBE-D3": -0.52, "HSE06-D3": -0.69, "ωB97M-V": -0.73}, {"member": "fluorinated β-Ga₂O₃(010), with 2.9 terminal F and 8.7 bridging F per nm²", "note": "0.7 per nm²; O partly bonded to the surface's Ga at 2.36 Å; counted from a metastable form of the clean slab; its class is unchecked against measurements", "r²SCAN+rVV10": -1.08, "rev-vdW-DF2": -0.72, "RPBE-D3": -0.51, "HSE06-D3": -0.92, "ωB97M-V": -1.07}, {"member": "fluorinated bixbyite Y₂O₃(111), with 3.1 bridging F per nm²", "note": "0.5 per nm²; O bonded to the surface's Y at 2.33 Å, with 2 Y–O bonds of the slab opened; its class is unchecked against measurements", "r²SCAN+rVV10": -1.26, "rev-vdW-DF2": -0.83, "RPBE-D3": -0.37, "HSE06-D3": -1.29, "ωB97M-V": -1.09}, {"member": "fluorinated monoclinic ZrO₂(-111), with 18.0 F per nm²", "note": "0.8 per nm²; O bonded to the surface's Zr at 2.49 Å, with 1 Zr–F bond of the slab opened; counted from a metastable form of the clean slab; its class is unchecked against measurements", "r²SCAN+rVV10": -0.68, "rev-vdW-DF2": -0.46, "RPBE-D3": -0.35, "HSE06-D3": -0.81, "ωB97M-V": -0.72}, {"member": "fluorinated bixbyite In₂O₃(111), with 3.4 bridging F per nm²", "note": "0.6 per nm²; O partly bonded to the surface's In at 2.61 Å; its class is unchecked against measurements", "r²SCAN+rVV10": -0.71, "rev-vdW-DF2": -0.46, "RPBE-D3": -0.52, "HSE06-D3": -0.79, "ωB97M-V": -0.73}, {"member": "fluorinated rutile SnO₂(110), with 4.7 terminal F and 4.7 bridging F per nm²", "note": "0.8 per nm²; no bond to the surface; its class is unchecked against measurements; its own record has a doubt", "r²SCAN+rVV10": -0.76, "rev-vdW-DF2": -0.73, "RPBE-D3": -0.7, "HSE06-D3": -0.69}, {"member": "fluorinated monoclinic HfO₂(-111), with 18.3 F per nm²", "note": "0.8 per nm²; O bonded to the surface's Hf at 2.44 Å, with 1 Hf–F bond of the slab opened; counted from a metastable form of the clean slab; its class is unchecked against measurements", "r²SCAN+rVV10": -0.7, "rev-vdW-DF2": -0.44, "RPBE-D3": -0.31, "HSE06-D3": -0.8, "ωB97M-V": -0.72}], "agreement": {"margin": 0.05, "all methods": {"on_each_member's_sign": {"agree": 9, "disagree": 0}, "on_each_pair's_order": {"agree": 10, "disagree": 16, "too_close_to_tell": 10}}, "rev-vdW-DF2 against r²SCAN+rVV10": {"on_each_member's_sign": {"agree": 9, "disagree": 0}, "on_each_pair's_order": {"agree": 24, "disagree": 0, "too_close_to_tell": 12}, "mean_difference": 0.239, "mean_absolute_difference_as_percent_of_the_mean_size": 30.8, "mean_absolute_difference_in_changes_between_members_as_percent_of_their_mean_size": 53.9}, "RPBE-D3 against r²SCAN+rVV10": {"on_each_member's_sign": {"agree": 9, "disagree": 0}, "on_each_pair's_order": {"agree": 14, "disagree": 11, "too_close_to_tell": 11}, "mean_difference": 0.313, "mean_absolute_difference_as_percent_of_the_mean_size": 40.4, "mean_absolute_difference_in_changes_between_members_as_percent_of_their_mean_size": 114.4}, "HSE06-D3 against r²SCAN+rVV10": {"on_each_member's_sign": {"agree": 9, "disagree": 0}, "on_each_pair's_order": {"agree": 25, "disagree": 3, "too_close_to_tell": 8}, "mean_difference": -0.0178, "mean_absolute_difference_as_percent_of_the_mean_size": 10.6, "mean_absolute_difference_in_changes_between_members_as_percent_of_their_mean_size": 41.8}, "ωB97M-V against r²SCAN+rVV10": {"on_each_member's_sign": {"agree": 7, "disagree": 0}, "on_each_pair's_order": {"agree": 14, "disagree": 0, "too_close_to_tell": 7}, "mean_difference": 0.0171, "mean_absolute_difference_as_percent_of_the_mean_size": 4.9, "mean_absolute_difference_in_changes_between_members_as_percent_of_their_mean_size": 24.3}}}]}